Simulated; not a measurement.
{"property": "energy of slip along a plane", "host": "AlAs", "host_structure": "zinc-blende", "slip": "slip by 1/6[1 1 -2] on (1 1 1), in the glide set", "condition": "10×10²⁰ free holes per cm³", "series": ["The slip by 1/6[1 1 -2] on (1 1 1), in the glide set in zinc-blende AlAs, by free carriers"], "definition": "It's the generalised stacking-fault energy: the excess over the perfect crystal, for each unit of area, as the crystal above a plane slips on that below. Its highest value is the unstable fault energy, and isn't a dislocation's Peierls barrier. On the straight path the atoms and the cell relax only along the normal. No atom relaxes along the vector, and the plane keeps its smallest cell, so a lower route may exist. The carriers have a uniform background of opposite charge in place of dopants, in the neutral crystal's lattice. The smearing weakens their binding, and a deep level can draw only on the carriers of this short cell.", "method": "r²SCAN, with plane waves and PAW, in a leaning periodic cell of 14 atoms with no vacuum, and one slip plane in its 23 Å. The learned potential PET-MAD mapped 99 shifts, up to 0.8 Å to either side of the straight path, in the unstrained neutral crystal. It found no route over 4% lower, and r²SCAN's top fell by under 2% when it was shaken and freed sideways. The plane waves faded out smoothly about a cutoff of 390 eV, with Gaussian smearing of 0.1 eV, and energies are taken to zero width. It was relaxed on 9×9×1 (generalised) k-points, and its energy is on 20×20×2 (generalised). The DFT code's search for lower electronic states ran on each final structure, and included magnetic ones. HSE06, PBEsol and LDA repeated the highest points and the end as single points on r²SCAN's structures, at 300, 300 and 300 eV. The structures were scaled by 0.999 for PBEsol and 0.991 for LDA, which brings the pure host to that functional's own volume. HSE06 took the coarser mesh, and its energies add r²SCAN's change from that to the finer one. There is no spin–orbit coupling, and no vibration or temperature. Neighbours are listed out to 3.00 Å, or to 1.22 times the nearest one's distance if that is more.", "known_errors": "The energy of slip hasn't been checked against measurements. Cells half as long again moved six curves' tops by 0.3% on average. A search on a wider grid, with about four times the points, found no lower unbroken path for any of 20 curves drawn at random. The effect of strain or of carriers hasn't been checked against measurements.", "geometry_r2SCAN": {"vector_in_the_printed_cells_ang": [2.008, 1.159, 0.0], "its_length_ang": 2.318, "gap_between_the_atomic_planes_ang": 0.82}, "straight_path": {"highest_energy_mJ_per_m2": {"r2SCAN": 1021, "HSE06": 987, "PBEsol": 988, "LDA": 1025}, "agreement": "The methods agree on the sign. They span 38, or 4% of their mean size.", "its_share_of_the_vector": 0.5, "steepest_slope_r2SCAN_GPa": 14.13, "curve_r2SCAN": {"share_of_the_vector": [0.1, 0.2, 0.3, 0.4, 0.5, 0.6, 0.7, 0.8, 0.9, 1.0], "energy_mJ_per_m2": [185, 506, 783, 960, 1021, 964, 791, 519, 203, 23.4], "restoring_stress_GPa": [13.04, 13.76, 10.11, 5.22, 0.09, -5.04, -9.91, -13.5, -12.78, 0.0], "expansion_along_the_normal_ang": [0.08, 0.15, 0.21, 0.25, 0.27, 0.26, 0.22, 0.16, 0.09, 0.05], "shortest_distance_across_the_plane_ang": ["As–Al 2.39", "As–Al 2.36", "As–Al 2.35", "As–Al 2.34", "As–Al 2.34", "As–Al 2.34", "As–Al 2.35", "As–Al 2.36", "As–Al 2.39", "As–Al 2.46"]}, "at_the_highest_point_r2SCAN": {"on_the_coarser_mesh_mJ_per_m2": 1019, "nearest_inequivalent_atoms": [{"element": "As", "height_ang": -3.86, "neighbours_ang": "3 Al at 2.448, 1 Al at 2.477", "bader_charge_e": -2.08}, {"element": "Al", "height_ang": -3.07, "neighbours_ang": "3 As at 2.448, 1 As at 2.467", "bader_charge_e": 2.12}, {"element": "As", "height_ang": -0.6, "neighbours_ang": "2 Al at 2.341, 1 Al at 2.467", "bader_charge_e": -1.88}, {"element": "Al", "height_ang": 0.6, "neighbours_ang": "2 As at 2.341, 1 As at 2.407", "bader_charge_e": 2.05}, {"element": "As", "height_ang": 3.01, "neighbours_ang": "1 Al at 2.407, 3 Al at 2.464", "bader_charge_e": -2.11}, {"element": "Al", "height_ang": 3.84, "neighbours_ang": "1 As at 2.432, 3 As at 2.464", "bader_charge_e": 2.12}], "cell_ang": [[4.016, 0.0, 0.0], [2.008, 3.478, 0.0], [-1.004, 1.739, 23.221]], "atoms_ang": ["Al 2.008 1.159 0.297", "As 2.008 1.159 2.761", "Al 4.016 2.318 3.558", "As 4.016 2.318 6.035", "Al 2.008 3.478 6.821", "As 2.008 3.478 9.288", "Al 3.012 1.739 10.493", "As 3.012 1.739 12.900", "Al 1.004 2.898 13.735", "As 1.004 2.898 16.166", "Al 3.012 4.057 16.995", "As 3.012 4.057 19.437", "Al 3.012 1.739 20.255", "As 3.012 1.739 22.708"]}}, "energy_at_the_straight_path's_end_mJ_per_m2": {"r2SCAN": 23.4, "HSE06": 18.4, "PBEsol": 15.0, "LDA": 16.2}, "perfect_crystal_r2SCAN": {"space_group": "F-43m (216)", "unstrained_cell_to_which_the_indices_refer": {"a_ang": 5.679, "b_ang": 5.679, "c_ang": 5.679, "alpha": 90.0, "beta": 90.0, "gamma": 90.0}, "bulk_modulus_at_fixed_shape_and_sites_GPa": 76, "unstrained_gap_eV": 1.81, "atoms": [{"element": "Al", "neighbours_ang": "4 As at 2.459", "bader_charge_e": 2.11}, {"element": "As", "neighbours_ang": "4 Al at 2.459", "bader_charge_e": -2.06}]}, "run_times": ["r²SCAN relaxation of the perfect crystal, in the DFT code (2 atoms): 7 s on 8 vCPUs (AMD EPYC).", "a search of paths of slip on the learned potential PET-MAD (8 atoms): 23 s on 16 vCPUs (AMD EPYC).", "r²SCAN single points of the perfect crystal, in the DFT code (14 atoms): 273 s on 8 vCPUs (Intel Xeon).", "r²SCAN relaxations and single points along a slip, in the DFT code, 2 runs (14 atoms): 368 to 1,110 s each on 16 vCPUs (AMD EPYC 9755, Intel Xeon).", "HSE06 single points on r²SCAN's structures, in the DFT code (14 atoms): 298 s on 16 vCPUs (Intel Xeon).", "PBEsol search for the perfect crystal's volume, in the DFT code (2 atoms): 4 s on 8 vCPUs (AMD EPYC).", "PBEsol single points on r²SCAN's structures, in the DFT code (14 atoms): 95 s on 16 vCPUs (Intel Xeon 6975P-C).", "LDA search for the perfect crystal's volume, in the DFT code (2 atoms): 10 s on 8 vCPUs (Intel Xeon).", "LDA single points on r²SCAN's structures, in the DFT code (14 atoms): 82 s on 16 vCPUs (Intel Xeon)."]}